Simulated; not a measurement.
{"material": "amorphous Si₆₉Al₃₁ oxynitride with 24% N", "family": "silicate, aluminate and oxynitride glasses", "design": {"Al": 31, "Mg": 0, "Sr": 0, "La": 0, "Y": 0, "Sc": 0, "Ta": 0, "Ti": 0, "nitrogen": 24}, "nominal_atomic_percent": {"Si": 26.06, "Al": 11.71, "O": 47.29, "N": 14.93}, "method": "One small cell of this glass, which a learned potential quenched from the melt. r²SCAN in the DFT code relaxed the atoms without spin, in a cell whose volume the potential had set, and HSE06 was run on the result. A gap lies between a cell's highest filled and lowest empty levels at Γ, so tail and defect states count. The formation energy is from the elements' crystals and O₂ and N₂ molecules, with no correction. The quench is many orders of magnitude faster than any real melt's, and the glass has no hydrogen or pores, so a deposited film may be denser or lighter. This composition may crystallise, unmix or lose nitrogen when it is really melted.", "check_against_measurements": "None of these values has been checked against measurements.", "atoms_in_the_cell": {"Al": 10, "N": 12, "O": 39, "Si": 21}, "shows_crystalline_order": false, "formation_energy_ev_per_atom": -2.463, "r2scan_gap_ev": 3.963, "hse06_gap_ev": 4.933, "relaxation": {"converged": true, "steps": 4, "energy_change_ev": -0.117, "largest_force_left_ev_per_angstrom": 0.058}, "structure_from_the_learned_potential": {"cubic_cell_side_angstrom": 10.151, "positions_angstrom": {"Al": [[5.991, 2.114, 8.749], [7.07, 1.786, 4.0], [5.267, 0.892, 6.381], [9.057, 9.894, 3.54], [3.616, 8.306, 2.509], [6.753, 8.335, 5.649], [4.226, 8.207, 7.49], [2.683, 1.908, 7.491], [0.708, 4.127, 6.334], [2.143, 4.139, 9.32]], "N": [[0.258, 5.754, 7.262], [0.168, 8.095, 8.074], [1.152, 3.846, 4.569], [9.188, 5.476, 3.514], [5.117, 9.06, 1.588], [7.927, 5.912, 7.719], [1.517, 5.887, 9.701], [7.801, 9.895, 2.129], [1.758, 0.5, 8.378], [6.232, 4.843, 3.799], [2.752, 9.613, 3.62], [7.15, 7.111, 2.39]], "O": [[1.563, 5.464, 2.349], [5.759, 4.598, 6.474], [0.046, 3.482, 1.919], [4.514, 6.948, 3.21], [4.834, 9.013, 8.889], [0.321, 0.693, 3.502], [9.249, 4.198, 9.577], [7.776, 4.261, 1.656], [5.317, 5.368, 1.225], [2.015, 3.565, 7.487], [6.372, 1.859, 2.408], [3.806, 4.083, 9.64], [3.681, 0.791, 0.112], [6.226, 0.791, 10.067], [9.349, 3.465, 7.001], [6.306, 3.598, 9.522], [1.661, 2.59, 9.949], [1.434, 0.357, 1.184], [5.428, 5.937, 8.785], [6.595, 9.834, 6.613], [8.44, 1.952, 0.578], [9.873, 6.99, 1.345], [1.33, 9.498, 6.046], [5.657, 7.296, 6.664], [9.321, 8.206, 3.636], [8.374, 7.912, 6.095], [3.828, 3.815, 4.71], [9.326, 0.277, 7.327], [8.191, 3.078, 4.087], [5.731, 2.214, 5.137], [6.241, 8.96, 4.13], [4.5, 1.773, 7.713], [8.148, 0.664, 4.966], [2.37, 7.757, 1.412], [7.133, 1.824, 7.43], [2.666, 1.576, 5.59], [4.019, 9.626, 6.186], [2.772, 7.275, 7.602], [2.534, 2.051, 3.015]], "Si": [[7.24, 1.095, 1.278], [0.623, 9.68, 7.534], [7.846, 4.422, 3.303], [2.65, 9.974, 5.257], [5.408, 3.94, 5.016], [2.534, 2.879, 4.394], [5.217, 4.742, 9.905], [8.896, 6.982, 2.689], [1.36, 6.805, 8.263], [9.067, 4.655, 8.033], [4.875, 9.84, 0.116], [1.737, 0.606, 2.767], [6.545, 8.749, 2.524], [7.962, 0.687, 6.642], [0.467, 4.544, 3.13], [8.957, 3.473, 0.861], [5.73, 6.072, 2.629], [1.329, 6.568, 1.138], [6.236, 5.873, 7.397], [2.071, 1.039, 10.003], [9.173, 7.075, 7.193]]}}, "structure_relaxed_by_dft": {"cubic_cell_side_angstrom": 10.151, "positions_angstrom": {"Al": [[6.006, 2.127, 8.747], [7.075, 1.781, 3.966], [5.273, 0.9, 6.38], [9.088, 9.887, 3.503], [3.621, 8.285, 2.501], [6.748, 8.333, 5.627], [4.22, 8.19, 7.503], [2.676, 1.903, 7.511], [0.701, 4.127, 6.341], [2.143, 4.139, 9.352]], "N": [[0.253, 5.752, 7.274], [0.165, 8.085, 8.076], [1.147, 3.829, 4.582], [9.189, 5.478, 3.53], [5.113, 9.052, 1.579], [7.919, 5.898, 7.702], [1.53, 5.884, 9.709], [7.793, 9.912, 2.133], [1.75, 0.495, 8.397], [6.231, 4.836, 3.787], [2.77, 9.619, 3.621], [7.152, 7.113, 2.417]], "O": [[1.579, 5.462, 2.372], [5.751, 4.598, 6.461], [0.029, 3.495, 1.927], [4.497, 6.924, 3.213], [4.82, 9.007, 8.888], [0.334, 0.717, 3.51], [9.241, 4.202, 9.581], [7.768, 4.273, 1.676], [5.303, 5.398, 1.21], [1.998, 3.554, 7.504], [6.356, 1.898, 2.386], [3.814, 4.069, 9.635], [3.683, 0.782, 0.112], [6.223, 0.798, 10.062], [9.341, 3.466, 6.991], [6.312, 3.633, 9.481], [1.701, 2.579, 9.973], [1.45, 0.335, 1.204], [5.397, 5.954, 8.771], [6.6, 9.832, 6.606], [8.434, 1.971, 0.599], [9.882, 6.972, 1.354], [1.335, 9.494, 6.051], [5.659, 7.288, 6.654], [9.366, 8.21, 3.616], [8.368, 7.892, 6.074], [3.822, 3.817, 4.717], [9.331, 0.272, 7.31], [8.192, 3.072, 4.093], [5.736, 2.208, 5.121], [6.224, 8.969, 4.119], [4.506, 1.785, 7.711], [8.149, 0.665, 4.947], [2.369, 7.756, 1.406], [7.126, 1.821, 7.409], [2.667, 1.575, 5.606], [4.018, 9.628, 6.194], [2.757, 7.277, 7.598], [2.545, 2.062, 3.016]], "Si": [[7.233, 1.114, 1.284], [0.63, 9.67, 7.546], [7.851, 4.419, 3.318], [2.651, 9.968, 5.253], [5.407, 3.94, 5.002], [2.535, 2.881, 4.398], [5.209, 4.757, 9.896], [8.904, 6.982, 2.686], [1.355, 6.794, 8.274], [9.067, 4.651, 8.039], [4.881, 9.838, 0.114], [1.749, 0.614, 2.775], [6.545, 8.758, 2.507], [7.971, 0.683, 6.616], [0.469, 4.547, 3.141], [8.938, 3.496, 0.872], [5.728, 6.072, 2.624], [1.33, 6.559, 1.155], [6.224, 5.869, 7.398], [2.075, 1.025, 10.028], [9.165, 7.066, 7.188]]}}, "run_times": ["a learned potential's quench at 7 K/ps in LAMMPS, 4 melts to a run, 4 runs (397 to 400 atoms): 3,925 to 4,064 s each on 4 vCPUs (AMD EPYC).", "a learned potential's quench of 6 small cells in LAMMPS (82 atoms): 243 s on 4 vCPUs (AMD EPYC).", "r²SCAN relaxation, 6 runs (82 atoms): 20 to 57 s each on 16 vCPUs (Intel Xeon).", "r²SCAN single point, 6 runs (82 atoms): 6 to 11 s each on 16 vCPUs (AMD EPYC, Intel Xeon).", "HSE06 single point, 6 runs (82 atoms): 13 to 51 s each on 16 vCPUs (AMD EPYC, Intel Xeon)."]}